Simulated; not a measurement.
{"formula": "Tl5CmS4", "space_group": "C2/m", "property": "magnetic ordering temperature, exchange couplings and magnons", "method": {"name": "r²SCAN+rVV10 fit to collinear orders' energies, with a classical Monte Carlo", "program": "The DFT code and UppASD 6.0.2", "known_error": "Our tests had too few crystals with such spins to give its error."}, "notes": ["The couplings are from the energies of collinear orders, with the relaxed crystal held. 14 runs were made, in cells of up to 40 atoms. The k-meshes have 18 to 48 points.", "The Curie–Weiss temperature is much rougher than an ordering temperature, and can have the wrong sign where couplings compete.", "With the same couplings, quantum spins S would have mean-field and Curie–Weiss temperatures (S + 1)/S times as large as these classical ones.", "The remaining notes are on the crystal's structure and ground state.", "Nearly all the compounds of Cm from which the hull is built are copies of like elements' compounds, so a missing competing phase is likelier than usual.", "Without spin–orbit coupling, a narrow gap in r²SCAN+rVV10 of a compound of Sb, Te, Hg or Tl can be too wide as well as too narrow.", "With spin–orbit coupling a gap in r²SCAN+rVV10 is usually too narrow, so it needn't be nearer the real one than the gap without.", "r²SCAN+rVV10 can choose the wrong magnetic order, or give one to a crystal that really has none."], "caution": "Some of these results are doubtful; see the notes after them.", "values": {"neel_temperature_K": null}, "structure": {"cell": {"a": 18.046, "b": 4.113, "c": 8.326, "beta": 111.96}, "sites": [["Tl", "2a", 0, 0, 0], ["Tl", "4i", 0.3029, 0, 0.1913], ["Tl", "4i", 0.346, 0, 0.7086], ["Cm", "2c", 0, 0, 0.5], ["S", "4i", 0.1607, 0, 0.5368], ["S", "4i", 0.4669, 0, 0.2544]], "relaxed_in": "r²SCAN+rVV10", "starting_structure": "a guess, made by putting other elements into another crystal's structure, with its cell estimated from like compounds, by learned potentials and a fit to DFT's volumes"}, "ground_state": {"method": "r²SCAN+rVV10", "program": "dft", "energy_above_hull_meV_per_atom": 17, "magnetic_order": "antiferromagnetic"}, "notes_on_the_results": {"notes": ["Because of the f moments of Cm, none of the figures below is given as a value.", "They are fitted to E = −Σ J e·e over pairs of unit vectors, so a positive J favours parallel spins. There are 4 couplings, out to 9.3 Å, which take in those of longer bonds. Of the couplings, 1 is too small to tell from none, and taken as none. The fit misses the energies by 0.06 meV per spin, where those energies span 6.1 meV per spin. The spins are Cm 7.0 μB, by the orders' net moments. Spin–orbit coupling is left out, and the functional describes the f moments of Cm badly, so what follows may be far from the truth.", "The chief couplings in meV, each with the first atom's number of such neighbours and how their spins lie: Cm–Cm −2.91 (2 at 4.11 Å, opposed), −0.09 (2 at 8.23 Å, parallel), −0.12 (4 at 9.25 Å, half opposed).", "All of one atom's couplings add up to: Cm +5.64 meV. In such a sum each counts as positive where it favours this order. In the model, parallel spins lie 6.1 meV per spin above this order, with the structure held.", "This order isn't quite stable in the model, but cooling it in UppASD finds nothing that is lower by a thousandth of its energy.", "In a classical Monte Carlo (UppASD) it orders at 0.62 K, against 22 K in mean field. Its couplings of over a twentieth of the strongest join the spins only into chains. The Monte Carlo's figure then rests on what little holds the order together, and on the shape of the sample that was simulated, so it isn't given as a value. Whether and where the real crystal orders would also depend on quantum fluctuations and on the anisotropy, which is left out. The Curie–Weiss temperature is −25 K for these classical spins.", "Magnons, by UppASD's linear spin-wave theory without anisotropy: their band is 1.6 meV wide, and long waves travel at 0.99 km/s in the fastest direction. The long waves' speed in the slowest direction couldn't be settled."]}, "run_times": {"this_property": ["r²SCAN+rVV10 single point, 14 runs (spin-polarised): from 21 s (20 atoms, 48 k-points) to 4.0 min (40 atoms, 24 k-points) on 16 vCPUs, summing to 20 min.", "UppASD, classical Heisenberg Monte Carlo temperature scan with the model's ground state and spin waves (2 spins and 8 couplings per cell, supercells of some thousands of spins): 48 s on 16 vCPUs (AMD EPYC).", "Together these used 5.6 vCPU-hours."]}}